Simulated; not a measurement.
{"title": "Diffusion of Re through ordered Ti₂CN, as an interstitial", "series": ["Guests in ordered Ti₂CN, between the sites", "Re in conducting nitrides, between the sites"], "method": "Plane-wave PAW DFT in our DFT code, in a neutral periodic cell of the ideal crystal, of fixed size, at 0 K, with no zero-point energy or spin–orbit coupling. The learned potential PET-OMat-S 1.0 proposed starting structures, and gives none of the values. r²SCAN relaxed them with quicker settings: a 2×2×2 k-mesh, a smearing of 0.2 eV, coarser grids, larger cores for a host's late metals, and plane waves that fade out around 390 eV. r²SCAN's energies are single points at those structures, on a 6×6×6 mesh (interpolated from a coarser one) with that cutoff at 510 eV and a search for lower electronic and magnetic states, and are extrapolated from a smearing of 0.1 eV to none. PBEsol, RPBE and optB86b-vdW gave single points on the coarse mesh, with spin only where r²SCAN has moments and with those structures stretched to each one's own lattice, and take r²SCAN's correction for the mesh.", "search": "The potential found 19 forms and tried 62 paths between them. r²SCAN then made 15 relaxations, screened the saddles that could matter by single points, and made 7 climbing-image elastic bands, from bent starts. No saddle's vibrations were calculated. The search lets the guest push out a host atom that stays near, but adds no other defect to the ideal crystal. This is diffusion through the perfect lattice, while in a real film grain boundaries are often much faster.", "definitions": "The migration barrier is the highest saddle of the lowest path found on which the guest can travel without end, over the defect's lowest form. The highest saddle over the guest's own element is the solution energy plus the barrier. The guest comes from hexagonal close-packed Re. The host's formation energy takes its carbon from diamond. A relaxation volume is by how much the defect would swell the crystal at a fixed shape (which the bulk modulus also assumes), and directions are on the conventional cell's three axes.", "known_errors": "Interstitials' barriers in compounds haven't been checked against measurements. In tests, a final mesh 1.6 times as dense moved 9 barriers by 0.01 eV on average (0.4% of their size, and 0.03 eV at most), and 21 vacancies' formation energies by 0.03 eV on average (1.4% of their size, and 0.13 eV at most). Cells of twice the size moved 14 barriers by 0.09 eV on average (3.0% of their size, and 0.39 eV at most), and 12 vacancies' formation energies by 0.07 eV on average (2.3% of their size, and 0.29 eV at most). VASP in our DFT code's place moved 7 barriers by 0.01 eV on average (0.3% of their size, and 0.02 eV at most), and 4 vacancies' formation energies by 0.01 eV on average (0.3% of their size, and 0.02 eV at most). The search can miss a lower path or form. Of 53 routes that a test searched again, twice as hard and with other potentials, 4 ended with a saddle or a resting form over 0.1 eV lower, and 2 with one that much higher, by up to 23% of the barrier. ", "host": {"name": "ordered Ti₂CN", "structure": "rock salt with C and N in the γ-LiFeO₂ order, as a model of the random alloy", "space_group": "I4_1/amd (141)", "r²SCAN lattice constants, Å": [4.272, 4.272, 8.582], "r²SCAN bulk modulus, GPa": 280, "supercell": "128 sites, at least 12.08 Å from their images", "formation energy, eV per atom": {"r²SCAN": -1.54, "PBEsol": -1.47, "RPBE": -1.24, "optB86b-vdW": -1.49}, "r²SCAN mean Bader charges, e": {"Ti": 1.83, "C": -1.9, "N": -1.76}}, "values": {"migration barrier, eV": {"r²SCAN": 1.13, "PBEsol": 1.24, "RPBE": 1.06, "optB86b-vdW": 1.15}, "solution energy, eV": {"r²SCAN": 10.18, "PBEsol": 10.02, "RPBE": 9.5, "optB86b-vdW": 9.92}, "highest saddle over the guest's own element, eV": {"r²SCAN": 11.32, "PBEsol": 11.26, "RPBE": 10.56, "optB86b-vdW": 11.07}, "directions": "That barrier is for travel along [1 0 0] or any equivalent.", "migration barrier in all three dimensions, eV": {"r²SCAN": 1.44, "PBEsol": 1.45, "RPBE": 1.4, "optB86b-vdW": 1.39}, "agreement": "r²SCAN, PBEsol, RPBE and optB86b-vdW put the migration barrier from 1.06 to 1.24 eV, a spread of 16% of r²SCAN's value."}, "rates": {"about": "Each is log₁₀ of a rate in s⁻¹, as ν exp(−E/kT) with that functional's energy. ν is 2.9 THz, the frequency in a sine-shaped well of the limiting hop's r²SCAN height, length and mass. That leaves out the entropy and the number of equivalent hops, which can add two or more decades, and an error of 0.1 eV is 0.75 decades at 400 °C.", "one interstitial's passages over the highest saddle": {"100 °C": {"r²SCAN": -2.8, "PBEsol": -4.3, "RPBE": -1.8, "optB86b-vdW": -3.1}, "400 °C": {"r²SCAN": 4.0, "PBEsol": 3.2, "RPBE": 4.5, "optB86b-vdW": 3.8}, "800 °C": {"r²SCAN": 7.1, "PBEsol": 6.6, "RPBE": 7.5, "optB86b-vdW": 7.1}}}, "the lowest form, in r²SCAN": {"form": "The guest lies off the sites, 0.92 Å from the nearest. Empty or shared site: Ti (0.9 Å from the guest). An atom of Ti (2.1 Å from the guest) lies off the sites, 1.86 Å from an atom of N.", "guest's nearest atoms' distances, Å": {"C": [1.9, 2.16, 2.16], "N": [1.91], "Ti": [2.09, 2.4]}, "guest's Bader charge, e": 0.64, "guest's Bader volume, Å³": 12.7, "guest's moment, μB": 0.0, "relaxation volume, Å³": 25.1, "atoms around the guest (x y z from it, Å)": "C 0.00 0.70 -1.77; N 0.00 -1.76 0.75; Ti 0.00 1.49 1.46; C -1.95 0.66 0.66; C 1.95 0.66 0.66; Ti 0.00 -1.65 -1.74; Ti 2.13 0.68 -1.55; Ti -2.13 0.68 -1.55; Ti 2.15 -1.53 0.71; Ti -2.15 -1.53 0.71; N 2.14 -1.52 -1.55; N -2.14 -1.52 -1.55; N 0.00 0.59 3.11; N 0.00 3.14 0.60; Ti 0.00 2.82 -1.51; Ti 0.00 -1.49 2.86"}, "the highest saddle, in r²SCAN": {"on a hop in which": "the guest moves 1.81 Å and an atom of Ti moves 1.1 Å", "guest's nearest atoms' distances, Å": {"N": [1.82, 2.34], "C": [2.04, 2.06], "Ti": [2.19, 2.29, 2.34]}, "guest's Bader charge, e": 0.63, "guest's Bader volume, Å³": 12.7, "guest's moment, μB": 0.0, "relaxation volume, Å³": 27.7, "atoms around the guest (x y z from it, Å)": "N -1.31 0.86 0.93; C 1.18 0.57 -1.57; C 1.21 -1.54 0.64; Ti 1.74 0.78 1.08; Ti -1.09 0.77 -1.86; Ti -1.09 -1.91 0.79; N -0.94 -1.55 -1.49; Ti 1.30 -1.65 -1.60; Ti -0.94 2.80 0.71; C 1.23 2.74 0.70; Ti -0.96 0.59 2.89; N 1.22 0.60 2.93; N -0.96 2.75 -1.53; Ti 1.21 2.72 -1.46; Ti -3.20 0.59 0.64; C -0.95 -1.58 2.83; Ti 1.20 -1.59 2.82"}, "path": {"about": "Energies here are r²SCAN's with the quicker settings, over form A, which is the lowest with the final ones. These hops can be repeated without end, and each round advances the guest by 2.14 Å along [1 0 0] on average.", "forms": {"A": {"energy, eV": 0.0, "form": "The guest lies off the sites, 0.92 Å from the nearest. Empty or shared site: Ti (0.9 Å from the guest). An atom of Ti (2.1 Å from the guest) lies off the sites, 1.86 Å from an atom of N."}, "B": {"energy, eV": 0.7, "form": "The guest lies off the sites, 1.13 Å from the nearest. Empty or shared site: Ti (1.1 Å from the guest). An atom of Ti (2.1 Å from the guest) lies off the sites, 1.86 Å from an atom of N."}}, "hops": [{"from": "A", "to": "B", "in which": "the guest moves 1.81 Å and an atom of Ti moves 1.1 Å", "top, eV": 1.14}, {"from": "B", "to": "A", "in which": "the guest moves 2.0 Å and an atom of Ti moves 1.13 Å", "top, eV": 1.14}]}, "run_times": ["r²SCAN relaxation of the perfect supercell, in our DFT code (128 atoms): 63 s on 16 vCPUs (AMD EPYC).", "r²SCAN single points at the full cutoff, on the fine mesh with a search for lower electronic states, and on the coarse mesh, in our DFT code (128 atoms): 909 s on 16 vCPUs (AMD EPYC).", "single points in PBEsol, RPBE, optB86b-vdW, in our DFT code (128 atoms): 143 s on 8 vCPUs (AMD EPYC).", "relaxations of a reference crystal or molecule in each functional, in our DFT code, 10 runs (2 to 8 atoms): 5 to 119 s each on 8 vCPUs (AMD EPYC).", "a search for forms and paths with the learned potential PET-OMat-S 1.0, which only proposes structures (129 atoms): 2,543 s on 8 vCPUs (AMD EPYC).", "a stretch of the search for the lowest path, which is many r²SCAN relaxations and elastic bands, in our DFT code (129 atoms): 197 s on one H100.", "r²SCAN single points at the full cutoff, on the fine mesh with a search for lower electronic states, and on the coarse mesh, in our DFT code, 6 runs (129 atoms): 39 to 54 s each on one H100.", "single points in PBEsol, RPBE, optB86b-vdW, in our DFT code (129 atoms): 38 s on one H100."]}